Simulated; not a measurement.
{"material": "P6₃/mmc BN(0001) on Pnna SnWO₄(110)", "family": "junctions of semiconductors and insulators", "design": {"substrate": "SnWO4", "film": "BN", "fit": 1}, "method": "One abrupt interface between two stoichiometric slabs in vacuum, at 0 K, with the film strained to the substrate. Indices are on the axes of each space group's standard setting. Each crystal was relaxed beforehand in r²SCAN+rVV10 in VASP. The learned potential PET-MAD ranked its faces and endings, and with D3 chose the arrangement, and but for magnetic metals and some other magnets set the film's thinning and inner displacements and each slab's far face, which DFT holds as they are. r²SCAN+rVV10 in our DFT code (PAW, 480 eV, dipole correction) relaxed up to 6 Å on each side of the interface, and the same atoms of each slab alone, for up to three pairs of endings. The values are those of the pair with the highest work of separation less the cost of its two cuts, which is the potential's less what the bare slabs gain in DFT. Band edges are those of the unstrained bulk crystals in HSE06, plus any spin–orbit shift from r²SCAN in VASP, lined up by the atoms' potentials in each slab's middle, and followed to the interface along any field there.", "check_against_measurements": {"summary": "The valence offsets were compared with published measurements on 103 pairs, whatever face was measured, and the conduction offsets on 40, many of them derived from measured gaps. They were 0.91 and 0.93 eV off (root mean square). Half of the valence offsets were within 0.38 eV, but 19 missed by over 1 eV, and the worst by 3.9 eV. Sorted afterwards, those with a face that is said to be made neutral by a partly filled plane, or with a warning of a field, did no better than predicting no change, and those with a gap of over 6 eV were about 1.2 eV off. The work and the dipole are unchecked. About a fifth of the library was added after this comparison: most of its magnets, ordered alloys and semimetals, every crystal of over 24 atoms, and those with Pr, Nd or a noble gas.", "properties": {"valence offset": {"bar": "missed, with a mean error in a change of 0.92 eV, against a bar of 0.35 and 1.76 for predicting no change", "least_change_taken_as_resolved": "0.95 eV"}, "conduction offset": {"bar": "missed, with a mean error in a change of 0.70 eV, against a bar of 0.35 and 1.42 for predicting no change", "least_change_taken_as_resolved": "0.95 eV"}}}, "warnings": ["Nothing tests how far the two crystals would react in time, or whether this interface could be grown. Other faces, endings or oxygen contents can give very different values."], "caution": "Some of these results are doubtful; see the notes after them.", "substrate": {"formula": "SnWO4", "space_group": "Pnna", "lattice_lengths_A": [5.564, 11.667, 4.98], "face": "(110)", "cells_in_the_ending": 1, "outer_planes_before_relaxing": "SnO, O at 0.6 Å, WO at 1.1 Å, O₂ at 1.5 Å (the cut goes through a plane of Sn₂O₂, and leaves it partly filled, with SnO)", "on_the_relaxed_bare_face": "each element's outermost atom lies at a depth of 0.0 Å for O, 0.3 Å for Sn and 1.5 Å for W", "hse06_gap_eV": 1.78, "r2scan_rvv10_gap_without_spin_orbit_coupling_eV": 1.25, "spin_orbit_coupling_included": true, "bare_ionisation_energy_eV": 6.47, "bare_electron_affinity_eV": 4.69}, "film": {"formula": "BN", "space_group": "P6_3/mmc", "lattice_lengths_A": [2.502, 2.502, 6.471], "face": "(0001)", "cells_in_the_ending": 1, "outer_planes_before_relaxing": "BN, BN at 3.2 Å", "on_the_relaxed_bare_face": "each element's outermost atom lies at a depth of 0.0 Å for B and 0.0 Å for N", "note": "The lattice lengths are the unstrained crystal's, and the bare levels the strained film's.", "hse06_gap_eV": 5.52, "r2scan_rvv10_gap_without_spin_orbit_coupling_eV": 4.72, "spin_orbit_coupling_included": false, "bare_ionisation_energy_eV": 6.53, "bare_electron_affinity_eV": 1.02}, "fit": "12 cells of BN(0001) on 1 of SnWO₄(110), with [11-20] along [001], in 64.4 Å² and 252 atoms; the film is strained by −0.5% and −0.6% in the plane and +0.0% along its normal", "values": {"valence_offset_eV": -0.38, "conduction_offset_eV": 3.36, "work_of_separation_J_per_m2": 0.23, "shortest_distance_across_A": 2.58, "interface_dipole_eV": -0.32, "alignment": "straddling (type I), with the lower conduction edge in SnWO₄ and the higher valence edge in SnWO₄"}, "standard_errors": {"valence_offset_eV": 0.01, "conduction_offset_eV": 0.01, "interface_dipole_eV": 0.04, "shortest_distance_across_A": 0.16}, "definitions": {"valence_offset_eV": "The film's valence edge less the substrate's.", "conduction_offset_eV": "The film's conduction edge less the substrate's.", "work_of_separation_J_per_m2": "The energy to part the interface into two relaxed slabs, with the film still strained.", "shortest_distance_across_A": "The shortest distance between an atom of the substrate and one of the film.", "interface_dipole_eV": "How far joining raises the film's levels against the substrate's, from where a common vacuum level puts them.", "standard_errors": "Rough allowances for tied endings, a field in a slab, charge in r²SCAN's bands or a semimetal's gap on the k-mesh. They aren't statistical, and leave out the method's own error."}, "search": ["the learned potential PET-MAD, with D3's dispersion, relaxed 48 placings of 3 pairs of endings, and has a work of separation of 0.27 J/m² for this one", "SnWO₄ ends, before relaxing and in one cell of its face, in SnO, O at 0.6 Å, WO at 1.1 Å, O₂ at 1.5 Å (the cut goes through a plane of Sn₂O₂, and leaves it partly filled, with SnO)", "BN ends, before relaxing and in one cell of its face, in BN, BN at 3.2 Å"], "other_endings": ["in the same DFT with SnWO₄ ending in Sn, O at 0.4 Å, O at 0.9 Å, O at 1.3 Å (the cut goes through a plane of Sn₂O₂, and leaves it partly filled, with Sn), which ranks 0.01 J/m² behind: valence offset −0.36 eV, conduction offset +3.38 eV, dipole −0.24 eV and work of separation 0.23 J/m², with a bare ionisation energy of 6.42 eV for SnWO₄ and B–O nearest across (its joined cell's furthest atom, of Sn, moved 1.17 Å)", "in the same DFT with SnWO₄ ending in O, W at 1.0 Å, O at 1.5 Å, O at 1.9 Å (the cut goes through a plane of Sn₂O₂, and leaves it partly filled, with O), which ranks 0.09 J/m² behind: valence offset +0.68 eV, conduction offset +4.42 eV, dipole +0.02 eV and work of separation 0.11 J/m², with a bare ionisation energy of 7.19 eV for SnWO₄ and B–O nearest across (its joined cell's furthest atom, of O, moved 0.99 Å)", "another pair of endings ties with the first, in this ranking or in the potential's alone, so its values could have come first"], "bonding": "shortest distance across 2.58 Å (B–O, the film's atom first); contacts within 1.17 times their covalent radii and 0.7 Å of both atoms' shortest: none", "structure": {"cell_A": [[4.98, 0.0, 0.0], [0.0, 12.926, 0.0], [0.0, 0.0, 56.0]], "symbols": "O Sn O W O O O O W O O Sn Sn O O W O O O O W O O Sn Sn O O W O O O O W O O Sn Sn O O W O O O O W O O Sn Sn O O W O O O O W O O Sn Sn O O W O O O O W O O Sn Sn O O W O O O O W O O Sn Sn O O W O O O O W O O Sn Sn O O W O O O O W O Sn O B N B N B N B N B N B N B N B N B N B N B N B N B N B N B N B N B N B N B N B N B N B N B N B N B N B N B N B N B N B N B N B N B N B N B N B N B N B N B N B N B N B N B N B N B N B N B N B N B N B N B N B N B N B N B N B N B N B N B N B N B N B N B N B N B N B N B N B N B N B N B N B N", "substrate_atoms": 108, "positions_from_the_learned_potential_A": [[4.63, 11.83, 6.9], [1.37, 10.03, 7.49], [4.54, 6.39, 7.89], [3.83, 12.74, 8.16], [1.85, 7.84, 7.92], [3.27, 1.35, 7.59], [1.91, 4.91, 8.33], [2.41, 11.7, 8.72], [1.03, 6.47, 8.74], [0.02, 0.12, 9.5], [0.46, 10.37, 9.44], [3.87, 8.92, 10.02], [1.39, 3.18, 9.35], [0.46, 7.53, 10.24], [0.18, 4.87, 10.28], [1.28, 11.81, 10.57], [2.71, 6.11, 10.57], [2.17, 0.42, 10.86], [2.92, 3.37, 10.95], [2.51, 10.71, 11.36], [3.77, 5.01, 11.44], [0.06, 11.78, 11.87], [4.51, 9.22, 12.06], [1.17, 7.69, 12.33], [3.56, 1.48, 12.18], [4.53, 6.3, 12.6], [4.95, 3.7, 12.72], [3.73, 10.63, 13.09], [2.49, 4.75, 13.15], [2.98, 12.31, 13.51], [2.0, 2.06, 13.56], [2.49, 9.62, 13.92], [1.24, 3.74, 13.98], [0.0, 10.62, 14.4], [0.49, 8.04, 14.56], [3.88, 6.59, 14.79], [1.39, 0.12, 14.79], [0.49, 5.13, 15.02], [0.0, 2.55, 15.18], [1.24, 9.43, 15.6], [2.49, 3.56, 15.66], [2.0, 11.11, 16.02], [2.98, 0.86, 16.07], [2.49, 8.42, 16.43], [3.73, 2.54, 16.5], [4.98, 9.42, 16.91], [4.49, 6.85, 17.07], [1.1, 5.39, 17.3], [3.59, 11.85, 17.3], [4.49, 3.93, 17.53], [4.98, 1.35, 17.69], [3.73, 8.24, 18.11], [2.49, 2.36, 18.17], [2.98, 9.92, 18.53], [2.0, 12.59, 18.58], [2.49, 7.22, 18.94], [1.24, 1.34, 19.01], [0.0, 8.23, 19.42], [0.49, 5.65, 19.58], [3.88, 4.19, 19.81], [1.39, 10.65, 19.81], [0.49, 2.73, 20.05], [0.0, 0.15, 20.21], [1.24, 7.04, 20.62], [2.49, 1.16, 20.69], [2.0, 8.72, 21.04], [2.98, 11.39, 21.09], [2.49, 6.02, 21.45], [3.73, 0.15, 21.52], [4.98, 7.03, 21.93], [4.49, 4.45, 22.09], [1.1, 2.99, 22.32], [3.59, 9.46, 22.32], [4.49, 1.53, 22.56], [4.98, 11.88, 22.72], [3.73, 5.84, 23.13], [2.49, 12.89, 23.2], [2.98, 7.52, 23.55], [2.0, 10.19, 23.6], [2.49, 4.83, 23.96], [1.24, 11.88, 24.03], [4.96, 5.8, 24.46], [0.47, 3.26, 24.68], [3.85, 1.81, 24.86], [1.34, 8.25, 24.78], [0.5, 0.35, 25.09], [4.83, 10.67, 25.1], [1.29, 4.6, 25.67], [2.38, 11.69, 25.77], [1.97, 6.34, 26.06], [2.79, 9.0, 26.28], [2.58, 3.62, 26.45], [3.73, 10.71, 26.52], [0.17, 4.65, 27.09], [4.43, 1.95, 27.11], [1.09, 0.55, 27.24], [3.6, 7.08, 27.2], [4.61, 11.96, 27.46], [0.04, 9.35, 27.46], [3.65, 3.23, 28.29], [2.59, 10.7, 28.33], [2.84, 4.93, 28.63], [2.24, 7.77, 28.75], [2.59, 2.23, 29.2], [1.41, 9.38, 28.64], [0.04, 3.46, 29.44], [0.91, 5.43, 29.23], [0.7, 9.68, 30.16], [0.7, 2.81, 49.1], [4.43, 3.53, 49.1], [4.41, 3.54, 45.79], [0.67, 2.82, 45.79], [0.68, 2.81, 42.44], [4.42, 3.53, 42.44], [4.42, 3.53, 39.2], [0.68, 2.81, 39.2], [0.71, 2.79, 35.81], [4.44, 3.51, 35.82], [4.5, 3.48, 32.39], [0.77, 2.76, 32.39], [1.94, 0.66, 49.1], [0.7, 1.37, 49.1], [0.67, 1.38, 45.79], [1.92, 0.67, 45.79], [1.93, 0.66, 42.44], [0.68, 1.37, 42.44], [0.68, 1.37, 39.2], [1.93, 0.66, 39.2], [1.96, 0.64, 35.83], [0.71, 1.36, 35.82], [0.77, 1.32, 32.39], [2.01, 0.6, 32.41], [3.19, 2.81, 49.1], [1.94, 3.53, 49.1], [1.92, 3.54, 45.79], [3.16, 2.82, 45.79], [3.17, 2.81, 42.44], [1.93, 3.53, 42.44], [1.93, 3.53, 39.2], [3.17, 2.81, 39.2], [3.2, 2.79, 35.81], [1.96, 3.51, 35.82], [2.01, 3.48, 32.39], [3.26, 2.76, 32.37], [4.43, 0.66, 49.1], [3.19, 1.37, 49.1], [3.16, 1.38, 45.79], [4.41, 0.67, 45.79], [4.42, 0.66, 42.44], [3.17, 1.37, 42.44], [3.17, 1.37, 39.2], [4.42, 0.66, 39.2], [4.45, 0.64, 35.83], [3.2, 1.36, 35.82], [3.26, 1.32, 32.37], [4.5, 0.6, 32.4], [0.7, 11.43, 49.1], [4.43, 12.14, 49.1], [4.41, 12.16, 45.79], [0.67, 11.44, 45.79], [0.68, 11.43, 42.44], [4.42, 12.15, 42.44], [4.42, 12.15, 39.2], [0.68, 11.43, 39.2], [0.71, 11.41, 35.87], [4.45, 12.13, 35.86], [4.5, 12.09, 32.51], [0.77, 11.38, 32.61], [1.94, 9.27, 49.1], [0.7, 9.99, 49.1], [0.67, 10.0, 45.79], [1.92, 9.28, 45.79], [1.93, 9.27, 42.44], [0.68, 9.99, 42.44], [0.68, 9.99, 39.2], [1.93, 9.27, 39.2], [1.96, 9.26, 35.9], [0.71, 9.98, 35.9], [0.76, 9.94, 32.67], [2.01, 9.22, 32.72], [3.19, 11.43, 49.1], [1.94, 12.14, 49.1], [1.92, 12.16, 45.79], [3.16, 11.44, 45.79], [3.17, 11.43, 42.44], [1.93, 12.15, 42.44], [1.93, 12.15, 39.2], [3.17, 11.43, 39.2], [3.2, 11.41, 35.87], [1.96, 12.13, 35.86], [2.01, 12.09, 32.51], [3.26, 11.38, 32.57], [4.43, 9.27, 49.1], [3.19, 9.99, 49.1], [3.16, 10.0, 45.79], [4.41, 9.28, 45.79], [4.42, 9.27, 42.44], [3.17, 9.99, 42.44], [3.17, 9.99, 39.2], [4.42, 9.27, 39.2], [4.45, 9.26, 35.9], [3.2, 9.98, 35.9], [3.26, 9.95, 32.68], [4.5, 9.23, 32.74], [0.7, 7.12, 49.1], [4.43, 7.84, 49.1], [4.41, 7.85, 45.79], [0.67, 7.13, 45.79], [0.68, 7.12, 42.44], [4.42, 7.84, 42.44], [4.42, 7.84, 39.2], [0.68, 7.12, 39.2], [0.71, 7.1, 35.89], [4.44, 7.82, 35.9], [4.5, 7.8, 32.65], [0.76, 7.07, 32.61], [1.94, 4.96, 49.1], [0.7, 5.68, 49.1], [0.67, 5.69, 45.79], [1.92, 4.97, 45.79], [1.93, 4.97, 42.44], [0.68, 5.68, 42.44], [0.68, 5.68, 39.2], [1.93, 4.97, 39.2], [1.95, 4.95, 35.84], [0.71, 5.67, 35.86], [0.76, 5.64, 32.5], [2.01, 4.92, 32.43], [3.19, 7.12, 49.1], [1.94, 7.84, 49.1], [1.92, 7.85, 45.79], [3.16, 7.13, 45.79], [3.17, 7.12, 42.44], [1.93, 7.84, 42.44], [1.93, 7.84, 39.2], [3.17, 7.12, 39.2], [3.2, 7.1, 35.89], [1.96, 7.82, 35.9], [2.01, 7.8, 32.64], [3.25, 7.07, 32.59], [4.43, 4.96, 49.1], [3.19, 5.68, 49.1], [3.16, 5.69, 45.79], [4.41, 4.97, 45.79], [4.42, 4.97, 42.44], [3.17, 5.68, 42.44], [3.17, 5.68, 39.2], [4.42, 4.97, 39.2], [4.44, 4.95, 35.84], [3.2, 5.67, 35.86], [3.26, 5.64, 32.49], [4.5, 4.92, 32.45]], "relaxed_positions_A": [[4.63, 11.83, 6.9], [1.37, 10.03, 7.49], [4.54, 6.39, 7.89], [3.83, 12.74, 8.16], [1.85, 7.84, 7.92], [3.27, 1.35, 7.59], [1.91, 4.91, 8.33], [2.41, 11.7, 8.72], [1.03, 6.47, 8.74], [0.02, 0.12, 9.5], [0.46, 10.37, 9.44], [3.87, 8.92, 10.02], [1.39, 3.18, 9.35], [0.46, 7.53, 10.24], [0.18, 4.87, 10.28], [1.28, 11.81, 10.57], [2.71, 6.11, 10.57], [2.17, 0.42, 10.86], [2.92, 3.37, 10.95], [2.51, 10.71, 11.36], [3.77, 5.01, 11.44], [0.06, 11.78, 11.87], [4.51, 9.22, 12.06], [1.17, 7.69, 12.33], [3.56, 1.48, 12.18], [4.53, 6.3, 12.6], [4.95, 3.7, 12.72], [3.73, 10.63, 13.09], [2.49, 4.75, 13.15], [2.98, 12.31, 13.51], [2.0, 2.06, 13.56], [2.49, 9.62, 13.92], [1.24, 3.74, 13.98], [0.0, 10.62, 14.4], [0.49, 8.04, 14.56], [3.88, 6.59, 14.79], [1.39, 0.12, 14.79], [0.49, 5.13, 15.02], [0.0, 2.55, 15.18], [1.24, 9.43, 15.6], [2.49, 3.56, 15.66], [2.0, 11.11, 16.02], [2.98, 0.86, 16.07], [2.49, 8.42, 16.43], [3.73, 2.54, 16.5], [4.98, 9.42, 16.91], [4.49, 6.85, 17.07], [1.1, 5.39, 17.3], [3.59, 11.85, 17.3], [4.49, 3.93, 17.53], [4.98, 1.35, 17.69], [3.73, 8.24, 18.11], [2.49, 2.36, 18.17], [2.98, 9.92, 18.53], [2.0, 12.59, 18.58], [2.49, 7.22, 18.94], [1.24, 1.34, 19.01], [0.0, 8.23, 19.42], [0.49, 5.65, 19.58], [3.88, 4.19, 19.81], [1.39, 10.65, 19.81], [0.49, 2.73, 20.05], [0.0, 0.15, 20.21], [1.24, 7.04, 20.62], [2.49, 1.16, 20.69], [2.0, 8.72, 21.04], [2.98, 11.39, 21.09], [2.49, 6.02, 21.45], [3.73, 0.15, 21.52], [4.98, 7.03, 21.93], [4.49, 4.45, 22.09], [1.1, 2.99, 22.32], [3.59, 9.46, 22.32], [4.49, 1.53, 22.56], [4.98, 11.88, 22.72], [3.73, 5.84, 23.13], [2.49, 12.89, 23.2], [2.98, 7.52, 23.55], [2.0, 10.19, 23.6], [2.49, 4.83, 23.96], [1.24, 11.88, 24.03], [4.99, 5.84, 24.42], [0.49, 3.24, 24.58], [3.86, 1.82, 24.81], [1.38, 8.23, 24.85], [0.5, 0.37, 25.08], [4.79, 10.69, 25.07], [1.23, 4.61, 25.64], [2.34, 11.69, 25.77], [2.0, 6.3, 26.09], [2.76, 9.01, 26.32], [2.4, 3.59, 26.56], [3.72, 10.7, 26.52], [-0.08, 4.69, 26.85], [4.43, 2.01, 27.07], [1.08, 0.55, 27.22], [3.59, 6.88, 27.37], [4.55, 12.02, 27.42], [0.06, 9.4, 27.42], [3.69, 3.3, 28.23], [2.62, 10.68, 28.35], [2.87, 5.06, 28.63], [2.14, 7.71, 28.76], [2.71, 2.33, 29.23], [1.41, 9.38, 28.62], [0.15, 3.6, 29.28], [1.07, 5.5, 29.58], [0.66, 9.7, 30.12], [0.74, 2.79, 49.04], [4.47, 3.5, 49.04], [4.44, 3.52, 45.73], [0.71, 2.8, 45.73], [0.72, 2.79, 42.38], [4.46, 3.51, 42.38], [4.46, 3.51, 39.14], [0.72, 2.79, 39.14], [0.72, 2.78, 35.8], [4.45, 3.5, 35.81], [4.49, 3.47, 32.48], [0.75, 2.76, 32.47], [1.98, 0.63, 49.04], [0.74, 1.35, 49.04], [0.71, 1.36, 45.73], [1.95, 0.64, 45.73], [1.97, 0.63, 42.38], [0.72, 1.35, 42.38], [0.72, 1.35, 39.14], [1.97, 0.63, 39.14], [1.96, 0.63, 35.82], [0.72, 1.34, 35.81], [0.75, 1.32, 32.46], [1.99, 0.6, 32.48], [3.23, 2.79, 49.04], [1.98, 3.5, 49.04], [1.95, 3.52, 45.73], [3.2, 2.8, 45.73], [3.21, 2.79, 42.38], [1.97, 3.51, 42.38], [1.97, 3.51, 39.14], [3.21, 2.79, 39.14], [3.21, 2.78, 35.8], [1.96, 3.5, 35.81], [2.0, 3.47, 32.47], [3.24, 2.76, 32.46], [4.47, 0.63, 49.04], [3.23, 1.35, 49.04], [3.2, 1.36, 45.73], [4.44, 0.64, 45.73], [4.46, 0.63, 42.38], [3.21, 1.35, 42.38], [3.21, 1.35, 39.14], [4.46, 0.63, 39.14], [4.45, 0.63, 35.82], [3.21, 1.35, 35.81], [3.24, 1.32, 32.46], [4.48, 0.6, 32.47], [0.74, 11.4, 49.04], [4.47, 12.12, 49.04], [4.44, 12.13, 45.73], [0.71, 11.41, 45.73], [0.72, 11.41, 42.38], [4.46, 12.12, 42.38], [4.46, 12.12, 39.14], [0.72, 11.41, 39.14], [0.72, 11.4, 35.87], [4.45, 12.12, 35.85], [4.48, 12.09, 32.56], [0.75, 11.38, 32.63], [1.98, 9.25, 49.04], [0.74, 9.97, 49.04], [0.71, 9.98, 45.73], [1.95, 9.26, 45.73], [1.97, 9.25, 42.38], [0.72, 9.97, 42.38], [0.72, 9.97, 39.14], [1.97, 9.25, 39.14], [1.96, 9.25, 35.9], [0.72, 9.96, 35.9], [0.75, 9.95, 32.68], [1.99, 9.23, 32.72], [3.23, 11.4, 49.04], [1.98, 12.12, 49.04], [1.95, 12.13, 45.73], [3.2, 11.41, 45.73], [3.21, 11.41, 42.38], [1.97, 12.12, 42.38], [1.97, 12.12, 39.14], [3.21, 11.41, 39.14], [3.21, 11.4, 35.87], [1.96, 12.12, 35.85], [1.99, 12.09, 32.56], [3.24, 11.38, 32.6], [4.47, 9.25, 49.04], [3.23, 9.97, 49.04], [3.2, 9.98, 45.73], [4.44, 9.26, 45.73], [4.46, 9.25, 42.38], [3.21, 9.97, 42.38], [3.21, 9.97, 39.14], [4.46, 9.25, 39.14], [4.45, 9.25, 35.9], [3.21, 9.96, 35.9], [3.24, 9.94, 32.69], [4.48, 9.23, 32.75], [0.74, 7.09, 49.04], [4.47, 7.81, 49.04], [4.44, 7.82, 45.73], [0.71, 7.11, 45.73], [0.72, 7.1, 42.38], [4.46, 7.81, 42.38], [4.46, 7.81, 39.14], [0.72, 7.1, 39.14], [0.72, 7.09, 35.88], [4.45, 7.81, 35.9], [4.48, 7.8, 32.69], [0.75, 7.07, 32.67], [1.98, 4.94, 49.04], [0.74, 5.66, 49.04], [0.71, 5.67, 45.73], [1.95, 4.95, 45.73], [1.97, 4.94, 42.38], [0.72, 5.66, 42.38], [0.72, 5.66, 39.14], [1.97, 4.94, 39.14], [1.96, 4.94, 35.84], [0.72, 5.65, 35.85], [0.74, 5.64, 32.59], [1.99, 4.92, 32.48], [3.23, 7.09, 49.04], [1.98, 7.81, 49.04], [1.95, 7.82, 45.73], [3.2, 7.11, 45.73], [3.21, 7.1, 42.38], [1.97, 7.81, 42.38], [1.97, 7.81, 39.14], [3.21, 7.1, 39.14], [3.21, 7.09, 35.88], [1.96, 7.81, 35.89], [1.99, 7.8, 32.68], [3.24, 7.07, 32.63], [4.47, 4.94, 49.04], [3.23, 5.66, 49.04], [3.2, 5.67, 45.73], [4.44, 4.95, 45.73], [4.46, 4.94, 42.38], [3.21, 5.66, 42.38], [3.21, 5.66, 39.14], [4.46, 4.94, 39.14], [4.45, 4.94, 35.84], [3.21, 5.65, 35.85], [3.24, 5.64, 32.56], [4.48, 4.92, 32.54]], "largest_force_eV_per_A": 0.036}, "notes_on_the_results": {"warnings": ["SnWO₄'s bare levels, and so the dipole, are those of its partly filled plane, and may be far from a real surface's. So may the line-up, where the crystals hardly bond.", "Alone, the slab of SnWO₄ has rearranged, moving an atom of O by 1.3 Å, much as in the joined cell. Its bare levels are that slab's, and the work is measured against it."]}, "run_times": ["structure search with the learned potential PET-MAD and D3 (252 atoms): 2,344 s on 16 vCPUs (AMD EPYC).", "r²SCAN+rVV10 potentials and edges of a bulk crystal in our DFT code, 2 runs (4 to 24 atoms): 3 to 9 s each on 16 vCPUs (AMD EPYC).", "HSE06 band edges of a bulk crystal in our DFT code (24 atoms): 11 s on 60 vCPUs (AMD EPYC).", "HSE06 band edges of a bulk crystal in our DFT code (4 atoms): 4 s on 16 vCPUs (AMD EPYC).", "r²SCAN+rVV10 relaxation of a slab in our DFT code, 7 runs (108 to 252 atoms): 48 to 1,368 s each on 16 vCPUs (Intel Xeon).", "r²SCAN+rVV10 single point of a slab in our DFT code, 7 runs (108 to 252 atoms): 54 to 273 s each on 16 vCPUs (Intel Xeon)."]}